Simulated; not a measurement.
{"formula": "Zn2(PO4)F", "space_group": "C2/c", "property": "band gap", "method": {"name": "HSE06, without phonons or spin–orbit coupling, but for the values that name the coupling", "program": "dft"}, "notes": ["Coordinates of k are in the reciprocal axes of the conventional cell."], "structure": {"cell": {"a": 12.875, "b": 6.373, "c": 9.709, "beta": 118.26}, "sites": [["Zn", "8f", 0.0594, 0.2244, 0.0056], ["Zn", "8f", 0.1579, 0.394, 0.3592], ["P", "8f", 0.1742, 0.0986, 0.8066], ["O", "8f", 0.0792, 0.0437, 0.6401], ["O", "8f", 0.1321, 0.2898, 0.8649], ["O", "8f", 0.1925, 0.0834, 0.4201], ["O", "8f", 0.2094, 0.3489, 0.1946], ["F", "8f", 0.0174, 0.3892, 0.3956]], "relaxed_in": "r²SCAN", "starting_structure": "a guess, made by putting other elements into another crystal's structure, and relaxing or resizing it with learned potentials"}, "values": {"band_gap_eV": 5.49, "gap_type": "indirect", "valence_top_at": "zone-boundary point k = (0.5, 0.5, 0)", "conduction_bottom_at": "Γ", "least_direct_gap_eV": 5.75, "least_direct_gap_at": "Γ", "band_gap_with_spin_orbit_eV": 5.49}, "ground_state": {"method": "r²SCAN", "program": "dft", "energy_above_hull_meV_per_atom": 0, "band_gap_eV": 4.09, "magnetic_order": "none"}, "notes_on_the_results": {"notes": ["Spin–orbit coupling doesn't change the gap in r²SCAN on this structure, and so is taken not to change HSE06's."], "on_the_method": {"known_error": "In our tests on crystals other than halides to which it gave 4 to 6 eV, HSE06 missed 14 measured band gaps by 0.4 eV on average, nearly always too narrow, and 28 edges of absorption by as much, either way."}}, "run_times": {"this_property": ["HSE06 single point with band energies (32 atoms, 18 k-points, bands at 4 k-points): 29 s on 16 vCPUs (AMD EPYC).", "r²SCAN+SOC single point with band energies (32 atoms, 30 k-points, with a search for the band edges over many further k-points): 46 s on 16 vCPUs (AMD EPYC).", "Together these used 20 vCPU-minutes.", "Of these, the runs added for a study of the band edges with spin–orbit coupling (methods run: r²SCAN+SOC) used 12 vCPU-minutes.", "A calculation may also rest on runs that weren't added for it."]}}